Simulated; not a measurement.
{"formula": "Sr2C3", "space_group": "Fdd2", "property": "band gap", "method": {"name": "HSE06, without phonons or spin–orbit coupling, but for the values that name the coupling", "program": "dft", "known_error": "In our tests on 150 semiconductors to which it gave 1 to 4 eV, HSE06 missed the measured gap by 0.3 eV on average, and was up to about 1 eV too narrow in ionic ones."}, "notes": ["HSE06's band edges were sought on its k-mesh, at points where the ground state's bands lie at or near their edges, and where its own levels pointed to a narrower gap. So a place that symmetry doesn't fix is usually taken from those bands, and is only rough.", "Coordinates of k are in the reciprocal axes of the conventional cell."], "values": {"band_gap_eV": 1.71, "gap_type": "indirect", "valence_top_at": "near k = (0.96, 0.92, 0.03)", "conduction_bottom_at": "near k = (0.98, 1, 0.37)", "least_direct_gap_eV": 2.26, "least_direct_gap_at": "zone-boundary point k = (0.5, 0.5, 0.5)", "band_gap_with_spin_orbit_eV": 1.7}, "structure": {"cell": {"a": 10.447, "b": 17.592, "c": 4.109}, "sites": [["Sr", "16b", 0.1092, 0.1886, 0], ["C", "8a", 0, 0, 0.2448], ["C", "16b", 0.1037, 0.0438, 0.2431]], "relaxed_in": "r²SCAN", "starting_structure": "a guess, made by putting other elements into another crystal's structure, and relaxing or resizing it with learned potentials"}, "ground_state": {"method": "r²SCAN", "program": "dft", "energy_above_hull_meV_per_atom": 22, "band_gap_eV": 1.35, "magnetic_order": "none"}, "notes_on_the_results": {"notes": ["The gap with spin–orbit coupling is HSE06's, less the 0.01 eV that the coupling takes from the gap in r²SCAN on this structure.", "The remaining notes are on the crystal's structure and ground state.", "The crystal lies 22 meV per atom above another structure of this formula, one from our own calculations in space group C2/m."]}, "run_times": {"this_property": ["HSE06 single point with band energies (10 atoms, 120 k-points, bands at 3 k-points): 33 s on 16 vCPUs (AMD EPYC).", "r²SCAN+SOC single point with band energies (10 atoms, 81 k-points, with a search for the band edges over many further k-points): 29 s on 16 vCPUs (AMD EPYC).", "Together these used 17 vCPU-minutes.", "Of these, the runs added for a study of the band edges with spin–orbit coupling (methods run: r²SCAN+SOC) used 7.7 vCPU-minutes.", "A calculation may also rest on runs that weren't added for it."]}}